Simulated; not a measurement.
{"formula": "Zr3Se2", "space_group": "I4/mmm", "property": "orbital make-up of the electronic states", "method": {"name": "r²SCAN+rVV10, with Löwdin's projections of the states", "program": "our DFT code", "known_error": "In our tests on 61 crystals, our DFT code and VASP agreed within 0.05 eV on a centre and 1 point on a share nine times in ten, but another choice of orbitals often changes a share by 10 to 60% of itself, and typically moves a centre by 0.1 eV, or by 0.3 for an early metal's d and 0.7 for a metal's p."}, "notes": ["Our DFT code projects the states on free atoms' orbitals, made orthogonal by Löwdin's method, and our own script averages over energy, so counts and shares are approximate.", "A shell's centre is the mean energy of the middle 80% of its filled states, over all its element's atoms, and its marks are the means around their 10% and 90% points. Its count includes its share of the bonds, so a formally empty shell has one too.", "Energies are from the Fermi level, and states are counted down to −17 eV. A shell may have gaps between its marks, so its centre is a mean and needn't be a level. Weight in a distant band can pull a mark far out, and the centre too.", "Densities of states are of both spins, and are converged to about 5%, except beside narrow peaks and in dips. Those at the Fermi level are averaged over about 0.1 eV, so beside a steep edge they take in its tail.", "The rest of the states lies in shells that aren't named, such as most elements' outer s, or in no orbital, as between the atoms. Most metals' empty p shells aren't projected on, so their neighbours' counts and shares take in part of that weight.", "These states are calculated without spin–orbit coupling, which would split Se 4p."], "values": {"filled_shells": {"Zr 4d": {"electrons_per_atom": 3.1, "centre_eV": -1.94, "lower_mark_eV": -6.2, "upper_mark_eV": -0.4}, "Se 4p": {"electrons_per_atom": 4.5, "centre_eV": -4.46, "lower_mark_eV": -6.0, "upper_mark_eV": -2.8}}, "states_at_the_fermi_level_per_eV_per_atom": 0.33, "mean_states_per_eV_per_atom_in_ranges_from_the_fermi_level": {"−1.5 to 0 eV": 0.79, "−0.3 to 0 eV": 0.36, "0 to 0.3 eV": 0.29, "0 to 1.5 eV": 0.52}, "shares_at_the_fermi_level_percent": {"Zr 4d": 90, "Se 4p": 5, "the rest": 5}, "states_at_the_fermi_level_per_eV_per_atom_of_its_element": {"Zr 4d": 0.5, "Se 4p": 0.042}}, "structure": {"cell": {"a": 3.626, "c": 16.459}, "sites": [["Zr", "2a", 0, 0, 0], ["Zr", "4e", 0, 0, 0.3865], ["Se", "4e", 0, 0, 0.1717]], "relaxed_in": "r²SCAN+rVV10", "starting_structure": "a guess, made by putting other elements into a known structure and scaling its cell"}, "ground_state": {"method": "r²SCAN+rVV10", "program": "our DFT code", "energy_above_hull_meV_per_atom": 65, "magnetic_order": "none"}, "notes_on_the_results": {"notes": ["Within 1.5 eV of the Fermi level the density of states, per eV and atom and averaged over about 0.1 eV, is highest (1.34) at −0.55 eV. It stays above half of that from −1.23 to −0.33 eV. Within 1.5 eV of the Fermi level it is lowest (0.28) at +0.20 eV."]}, "run_times": {"this_property": ["Our DFT code, r²SCAN+rVV10 single point with density of states (5 atoms, 10×10×10 k-mesh, 19×19×19 k-mesh for the density of states): 13 s on 16 vCPUs (AMD EPYC)."]}}